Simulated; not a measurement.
{"series": "The (110) films of RuSi (CsCl type)", "what_changes": "the thickness", "about": "These values are gathered from the members' own records, and the series may have further members that aren't given here. A pair of members is compared in the methods that have both. The methods disagree on it if two put it in opposite orders, each by more than any stated margin, and it's otherwise too close to tell if one is within that margin. Signs are counted likewise. A percentage is null where the mean size is within the margin. Agreement between methods doesn't show that they're right.", "quantities": [{"quantity": "the ballistic conductance per area along [001], in 1/(fΩ m²)", "methods_and_checks": [{"for": ["0.21 nm, of RuSi"], "about": "Plane-wave DFT in VASP, for perfect, free-standing cuts through the crystal, relaxed in r²SCAN in their shortest repeat, and scaled to each other method's lattice. Sizes are nominal. The ballistic conductance counts the open channels at 300 K, and isn't a resistivity. It hasn't been checked against measurements."}, {"for": ["0.41 nm, of Ru2Si2", "0.62 nm, of Ru3Si3", "0.82 nm, of Ru4Si4", "1.24 nm, of Ru6Si6", "1.44 nm, of Ru7Si7", "1.86 nm, of Ru9Si9", "2.27 nm, of Ru11Si11"], "about": "Plane-wave DFT in VASP, for perfect, free-standing cuts through the crystal, relaxed in r²SCAN in their shortest repeat, and scaled to each other method's lattice. PBEsol+SOC has spin–orbit coupling. Sizes are nominal. The ballistic conductance counts the open channels at 300 K, and isn't a resistivity. It hasn't been checked against measurements."}], "members": [{"member": "0.21 nm, of RuSi", "note": "It has moments in r²SCAN, unlike the bulk in these runs. r²SCAN tends to overestimate a metal's moments, so they may be too large or spurious.", "r²SCAN": 1.15, "PBEsol": 1.5, "RPBE": 1.29}, {"member": "0.41 nm, of Ru2Si2", "r²SCAN": 0.96, "PBEsol": 0.989, "RPBE": 0.936, "PBEsol+SOC": 0.972}, {"member": "0.62 nm, of Ru3Si3", "r²SCAN": 0.965, "PBEsol": 1.03, "RPBE": 0.954, "PBEsol+SOC": 1.01}, {"member": "0.82 nm, of Ru4Si4", "r²SCAN": 0.814, "PBEsol": 0.831, "RPBE": 0.798, "PBEsol+SOC": 0.829}, {"member": "1.24 nm, of Ru6Si6", "r²SCAN": 0.737, "PBEsol": 0.754, "RPBE": 0.725, "PBEsol+SOC": 0.717}, {"member": "1.44 nm, of Ru7Si7", "r²SCAN": 0.679, "PBEsol": 0.7, "RPBE": 0.686, "PBEsol+SOC": 0.67}, {"member": "1.86 nm, of Ru9Si9", "r²SCAN": 0.66, "PBEsol": 0.682, "RPBE": 0.669, "PBEsol+SOC": 0.649}, {"member": "2.27 nm, of Ru11Si11", "r²SCAN": 0.609, "PBEsol": 0.631, "RPBE": 0.617, "PBEsol+SOC": 0.592}], "agreement": {"margin": 0.01, "all methods": {"on_each_member's_sign": {"agree": 8, "disagree": 0}, "on_each_pair's_order": {"agree": 27, "disagree": 0, "too_close_to_tell": 1}}, "PBEsol against r²SCAN": {"on_each_member's_sign": {"agree": 8, "disagree": 0}, "on_each_pair's_order": {"agree": 27, "disagree": 0, "too_close_to_tell": 1}, "mean_difference": 0.0679, "mean_absolute_difference_as_percent_of_the_mean_size": 8.3, "mean_absolute_difference_in_changes_between_members_as_percent_of_their_mean_size": 41.6}, "RPBE against r²SCAN": {"on_each_member's_sign": {"agree": 8, "disagree": 0}, "on_each_pair's_order": {"agree": 27, "disagree": 0, "too_close_to_tell": 1}, "mean_difference": 0.0126, "mean_absolute_difference_as_percent_of_the_mean_size": 3.5, "mean_absolute_difference_in_changes_between_members_as_percent_of_their_mean_size": 21.7}, "PBEsol+SOC against r²SCAN": {"on_each_member's_sign": {"agree": 7, "disagree": 0}, "on_each_pair's_order": {"agree": 20, "disagree": 0, "too_close_to_tell": 1}, "mean_difference": 0.00214, "mean_absolute_difference_as_percent_of_the_mean_size": 2.4, "mean_absolute_difference_in_changes_between_members_as_percent_of_their_mean_size": 15.6}}}, {"quantity": "the ballistic conductance per area along [1-10], in 1/(fΩ m²)", "methods_and_checks": [{"for": ["0.21 nm, of RuSi"], "about": "Plane-wave DFT in VASP, for perfect, free-standing cuts through the crystal, relaxed in r²SCAN in their shortest repeat, and scaled to each other method's lattice. Sizes are nominal. The ballistic conductance counts the open channels at 300 K, and isn't a resistivity. It hasn't been checked against measurements."}, {"for": ["0.41 nm, of Ru2Si2", "0.62 nm, of Ru3Si3", "0.82 nm, of Ru4Si4", "1.24 nm, of Ru6Si6", "1.44 nm, of Ru7Si7", "1.86 nm, of Ru9Si9", "2.27 nm, of Ru11Si11"], "about": "Plane-wave DFT in VASP, for perfect, free-standing cuts through the crystal, relaxed in r²SCAN in their shortest repeat, and scaled to each other method's lattice. PBEsol+SOC has spin–orbit coupling. Sizes are nominal. The ballistic conductance counts the open channels at 300 K, and isn't a resistivity. It hasn't been checked against measurements."}], "members": [{"member": "0.21 nm, of RuSi", "note": "It has moments in r²SCAN, unlike the bulk in these runs. r²SCAN tends to overestimate a metal's moments, so they may be too large or spurious.", "r²SCAN": 1.6, "PBEsol": 1.48, "RPBE": 1.46}, {"member": "0.41 nm, of Ru2Si2", "r²SCAN": 1.01, "PBEsol": 1.02, "RPBE": 0.982, "PBEsol+SOC": 0.92}, {"member": "0.62 nm, of Ru3Si3", "r²SCAN": 0.854, "PBEsol": 0.853, "RPBE": 0.837, "PBEsol+SOC": 0.793}, {"member": "0.82 nm, of Ru4Si4", "r²SCAN": 0.625, "PBEsol": 0.619, "RPBE": 0.618, "PBEsol+SOC": 0.582}, {"member": "1.24 nm, of Ru6Si6", "r²SCAN": 0.484, "PBEsol": 0.488, "RPBE": 0.478, "PBEsol+SOC": 0.434}, {"member": "1.44 nm, of Ru7Si7", "r²SCAN": 0.465, "PBEsol": 0.467, "RPBE": 0.469, "PBEsol+SOC": 0.429}, {"member": "1.86 nm, of Ru9Si9", "r²SCAN": 0.454, "PBEsol": 0.467, "RPBE": 0.475, "PBEsol+SOC": 0.417}, {"member": "2.27 nm, of Ru11Si11", "r²SCAN": 0.442, "PBEsol": 0.454, "RPBE": 0.453, "PBEsol+SOC": 0.406}], "agreement": {"margin": 0.01, "all methods": {"on_each_member's_sign": {"agree": 8, "disagree": 0}, "on_each_pair's_order": {"agree": 25, "disagree": 0, "too_close_to_tell": 3}}, "PBEsol against r²SCAN": {"on_each_member's_sign": {"agree": 8, "disagree": 0}, "on_each_pair's_order": {"agree": 27, "disagree": 0, "too_close_to_tell": 1}, "mean_difference": -0.0108, "mean_absolute_difference_as_percent_of_the_mean_size": 2.8, "mean_absolute_difference_in_changes_between_members_as_percent_of_their_mean_size": 8.7}, "RPBE against r²SCAN": {"on_each_member's_sign": {"agree": 8, "disagree": 0}, "on_each_pair's_order": {"agree": 25, "disagree": 0, "too_close_to_tell": 3}, "mean_difference": -0.0203, "mean_absolute_difference_as_percent_of_the_mean_size": 3.9, "mean_absolute_difference_in_changes_between_members_as_percent_of_their_mean_size": 11.4}, "PBEsol+SOC against r²SCAN": {"on_each_member's_sign": {"agree": 7, "disagree": 0}, "on_each_pair's_order": {"agree": 20, "disagree": 0, "too_close_to_tell": 1}, "mean_difference": -0.0504, "mean_absolute_difference_as_percent_of_the_mean_size": 8.1, "mean_absolute_difference_in_changes_between_members_as_percent_of_their_mean_size": 8.4}}}, {"quantity": "the excess energy over the bulk and any surplus element, for the nominal surface, as a mean of both faces, in J/m²", "methods_and_checks": [{"for": ["0.21 nm, of RuSi"], "about": "Plane-wave DFT in VASP, for perfect, free-standing cuts through the crystal, relaxed in r²SCAN in their shortest repeat, and scaled to each other method's lattice. Sizes are nominal. The ballistic conductance counts the open channels at 300 K, and isn't a resistivity. It hasn't been checked against measurements."}, {"for": ["0.41 nm, of Ru2Si2", "0.62 nm, of Ru3Si3", "0.82 nm, of Ru4Si4", "1.24 nm, of Ru6Si6", "1.44 nm, of Ru7Si7", "1.86 nm, of Ru9Si9", "2.27 nm, of Ru11Si11"], "about": "Plane-wave DFT in VASP, for perfect, free-standing cuts through the crystal, relaxed in r²SCAN in their shortest repeat, and scaled to each other method's lattice. PBEsol+SOC has spin–orbit coupling. Sizes are nominal. The ballistic conductance counts the open channels at 300 K, and isn't a resistivity. It hasn't been checked against measurements."}], "members": [{"member": "0.21 nm, of RuSi", "note": "It has moments in r²SCAN, unlike the bulk in these runs. r²SCAN tends to overestimate a metal's moments, so they may be too large or spurious.", "r²SCAN": 2.04, "PBEsol": 2.34, "RPBE": 1.8}, {"member": "0.41 nm, of Ru2Si2", "r²SCAN": 1.9, "PBEsol": 2.12, "RPBE": 1.61}, {"member": "0.62 nm, of Ru3Si3", "r²SCAN": 1.78, "PBEsol": 2.0, "RPBE": 1.52}, {"member": "0.82 nm, of Ru4Si4", "r²SCAN": 1.72, "PBEsol": 1.95, "RPBE": 1.47}, {"member": "1.24 nm, of Ru6Si6", "r²SCAN": 1.68, "PBEsol": 1.91, "RPBE": 1.44}, {"member": "1.44 nm, of Ru7Si7", "r²SCAN": 1.68, "PBEsol": 1.91, "RPBE": 1.44}, {"member": "1.86 nm, of Ru9Si9", "r²SCAN": 1.67, "PBEsol": 1.9, "RPBE": 1.43}, {"member": "2.27 nm, of Ru11Si11", "r²SCAN": 1.66, "PBEsol": 1.89, "RPBE": 1.42}], "agreement": {"margin": 0.03, "all methods": {"on_each_member's_sign": {"agree": 8, "disagree": 0}, "on_each_pair's_order": {"agree": 20, "disagree": 0, "too_close_to_tell": 8}}, "PBEsol against r²SCAN": {"on_each_member's_sign": {"agree": 8, "disagree": 0}, "on_each_pair's_order": {"agree": 22, "disagree": 0, "too_close_to_tell": 6}, "mean_difference": 0.236, "mean_absolute_difference_as_percent_of_the_mean_size": 13.4, "mean_absolute_difference_in_changes_between_members_as_percent_of_their_mean_size": 14.7}, "RPBE against r²SCAN": {"on_each_member's_sign": {"agree": 8, "disagree": 0}, "on_each_pair's_order": {"agree": 20, "disagree": 0, "too_close_to_tell": 8}, "mean_difference": -0.25, "mean_absolute_difference_as_percent_of_the_mean_size": 14.2, "mean_absolute_difference_in_changes_between_members_as_percent_of_their_mean_size": 11.6}}}]}